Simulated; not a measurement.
{"formula": "Ba2AtBrF2", "space_group": "P4mm", "property": "Bader charges", "method": {"name": "r²SCAN+rVV10, with Bader's analysis of the density", "program": "our DFT code", "known_error": "In our tests on over 100 crystals, our DFT code's and VASP's mean charges of an element differed by 0.01 e in the median, and by about 0.3 e at most, in perchlorates, where our DFT code's match a calculation with all the electrons."}, "notes": ["A Bader charge is not an oxidation state: in a salt it's usually smaller, and in an alloy it also counts how the atoms share the space.", "Our own script averages the atoms' charges, and gives any maximum of the density on a bond between two like atoms of a non-metal or metalloid to those atoms.", "The values leave out spin–orbit coupling.", "The remaining notes are on the crystal's structure and ground state.", "Nearly all the compounds of At from which the hull is built are copies of like elements' compounds, so a missing competing phase is likelier than usual.", "Spin–orbit coupling, left out unless a result names it, is strong in At. In our r²SCAN tests it raised four astatides' formation energies by 0.2 eV per At atom, lowered KAtF₄'s by as much, and narrowed the astatides' gaps by up to 0.9 eV.", "The gap of a halide in r²SCAN+rVV10 is typically 25 to 35% too narrow, by our tests.", "With spin–orbit coupling a gap in r²SCAN+rVV10 is usually too narrow, so it needn't be nearer the real one than the gap without."], "structure": {"cell": {"a": 4.547, "c": 8.163}, "sites": [["Ba", "1a", 0, 0, 0], ["Ba", "1b", 0.5, 0.5, 0.3389], ["At", "1a", 0, 0, 0.5476], ["Br", "1b", 0.5, 0.5, 0.8663], ["F", "2c", 0.5, 0, 0.1777]], "relaxed_in": "r²SCAN+rVV10", "starting_structure": "a guess, made by putting other elements into another crystal's structure, with its cell estimated from like compounds, by learned potentials and a fit to DFT's volumes"}, "values": {"mean_charges_e": {"Ba": 1.61, "At": -0.71, "Br": -0.8, "F": -0.86}, "mean_basin_volumes_Å3": {"Ba": 25.3, "At": 50.9, "Br": 38.3, "F": 14.5}}, "ground_state": {"method": "r²SCAN+rVV10", "program": "our DFT code", "energy_above_hull_meV_per_atom": 14, "magnetic_order": "none"}, "run_times": {"this_property": ["Our DFT code, r²SCAN+rVV10 single point with Bader charges (6 atoms, 216 k-points): 17 s on 4 vCPUs (Intel Xeon)."]}}